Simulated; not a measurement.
{"material": "amorphous Si₈₈La₆Ta₆ oxynitride with 22% N", "family": "silicate, aluminate and oxynitride glasses", "design": {"Al": 0, "Mg": 0, "Sr": 0, "La": 6, "Y": 0, "Sc": 0, "Ta": 6, "Ti": 0, "nitrogen": 22}, "nominal_atomic_percent": {"Si": 31.41, "La": 2.14, "Ta": 2.14, "O": 50.16, "N": 14.15}, "method": "One small cell of this glass, which a learned potential quenched from the melt. r²SCAN in the DFT code relaxed the atoms without spin, in a cell whose volume the potential had set, and HSE06 was run on the result. A gap lies between a cell's highest filled and lowest empty levels at Γ, so tail and defect states count. The formation energy is from the elements' crystals and O₂ and N₂ molecules, with no correction. The quench is many orders of magnitude faster than any real melt's, and the glass has no hydrogen or pores, so a deposited film may be denser or lighter. This composition may crystallise, unmix or lose nitrogen when it is really melted.", "check_against_measurements": "None of these values has been checked against measurements.", "atoms_in_the_cell": {"La": 2, "N": 12, "O": 40, "Si": 25, "Ta": 2}, "shows_crystalline_order": false, "formation_energy_ev_per_atom": -2.431, "r2scan_gap_ev": 1.903, "hse06_gap_ev": 2.821, "relaxation": {"converged": true, "steps": 7, "energy_change_ev": -0.217, "largest_force_left_ev_per_angstrom": 0.053}, "structure_from_the_learned_potential": {"cubic_cell_side_angstrom": 10.418, "positions_angstrom": {"La": [[0.826, 1.248, 1.509], [6.529, 0.735, 7.038]], "N": [[4.157, 10.28, 8.449], [9.81, 10.214, 3.708], [3.896, 5.02, 9.791], [8.123, 6.467, 8.398], [6.802, 3.993, 9.63], [1.542, 9.759, 7.494], [10.139, 3.736, 5.017], [9.3, 0.522, 6.615], [2.479, 3.06, 5.407], [2.592, 0.836, 0.398], [3.366, 7.519, 8.306], [5.545, 3.54, 1.276]], "O": [[4.892, 5.37, 3.201], [0.526, 7.668, 4.264], [7.169, 6.712, 1.306], [7.176, 0.342, 9.1], [3.174, 7.348, 3.653], [0.533, 7.167, 7.917], [4.937, 7.779, 1.853], [3.058, 4.163, 1.736], [0.275, 8.388, 1.841], [5.957, 8.478, 7.489], [1.751, 6.188, 0.652], [0.836, 3.703, 7.605], [10.053, 5.945, 2.184], [7.695, 4.95, 4.129], [5.529, 5.971, 7.706], [4.347, 2.672, 3.6], [7.609, 1.659, 0.888], [2.259, 7.345, 6.027], [5.285, 2.425, 6.041], [7.19, 9.32, 1.029], [0.037, 1.444, 8.949], [9.825, 7.032, 10.255], [1.347, 3.62, 10.2], [9.536, 9.139, 8.64], [3.185, 4.778, 7.311], [7.487, 9.668, 5.071], [1.711, 5.309, 4.244], [5.821, 7.693, 4.176], [9.36, 3.982, 9.288], [8.264, 4.046, 1.626], [4.574, 2.372, 9.405], [2.649, 1.962, 7.762], [7.977, 1.746, 4.769], [8.476, 7.741, 3.541], [5.263, 0.412, 0.495], [1.199, 2.847, 2.985], [3.556, 0.611, 5.75], [7.506, 7.128, 5.964], [7.931, 4.018, 7.086], [5.507, 8.063, 9.864]], "Si": [[7.291, 8.092, 4.69], [6.776, 7.007, 7.42], [5.1, 3.784, 10.014], [8.029, 4.663, 8.614], [10.288, 0.026, 7.873], [3.954, 2.199, 5.151], [7.15, 3.236, 0.772], [9.561, 7.484, 8.735], [6.854, 0.327, 0.244], [1.882, 7.992, 7.46], [4.675, 6.997, 3.234], [4.461, 3.912, 2.525], [0.282, 3.111, 8.999], [1.901, 6.863, 4.546], [8.883, 0.329, 5.0], [0.379, 6.919, 1.09], [6.213, 8.006, 0.893], [2.924, 0.414, 7.298], [4.675, 8.625, 8.582], [4.0, 0.905, 9.991], [2.328, 3.416, 7.043], [1.274, 3.716, 4.332], [10.02, 8.616, 3.35], [2.466, 4.741, 0.352], [3.963, 5.85, 8.254]], "Ta": [[8.397, 3.562, 5.29], [8.241, 5.712, 2.489]]}}, "structure_relaxed_by_dft": {"cubic_cell_side_angstrom": 10.418, "positions_angstrom": {"La": [[0.853, 1.158, 1.566], [6.518, 0.741, 7.037]], "N": [[4.179, 10.294, 8.442], [9.825, 10.2, 3.695], [3.92, 5.027, 9.788], [8.143, 6.471, 8.402], [6.807, 3.966, 9.617], [1.562, 9.759, 7.494], [10.103, 3.797, 5.043], [9.323, 0.437, 6.599], [2.469, 3.075, 5.409], [2.54, 0.794, 0.362], [3.394, 7.519, 8.304], [5.552, 3.531, 1.281]], "O": [[4.83, 5.371, 3.173], [0.528, 7.68, 4.309], [7.137, 6.724, 1.287], [7.15, 0.347, 9.117], [3.16, 7.386, 3.671], [0.572, 7.168, 7.969], [4.889, 7.792, 1.842], [3.055, 4.125, 1.698], [0.304, 8.36, 1.869], [5.971, 8.474, 7.495], [1.756, 6.181, 0.65], [0.841, 3.717, 7.587], [10.067, 5.923, 2.2], [7.643, 4.964, 4.044], [5.559, 5.953, 7.708], [4.323, 2.674, 3.594], [7.588, 1.649, 0.899], [2.281, 7.34, 6.054], [5.283, 2.487, 6.038], [7.172, 9.33, 1.051], [0.046, 1.441, 8.909], [9.819, 7.033, 10.284], [1.359, 3.633, 10.152], [9.559, 9.14, 8.68], [3.193, 4.787, 7.318], [7.475, 9.662, 5.035], [1.71, 5.323, 4.24], [5.833, 7.65, 4.153], [9.368, 3.956, 9.277], [8.275, 4.072, 1.559], [4.576, 2.366, 9.434], [2.637, 1.966, 7.767], [8.039, 1.762, 4.79], [8.482, 7.712, 3.535], [5.225, 0.395, 0.533], [1.144, 2.868, 3.016], [3.578, 0.638, 5.751], [7.514, 7.144, 5.971], [7.909, 4.029, 7.08], [5.515, 8.08, 9.868]], "Si": [[7.292, 8.088, 4.674], [6.793, 7.017, 7.426], [5.106, 3.78, 10.022], [8.039, 4.642, 8.604], [10.304, 0.015, 7.867], [3.964, 2.233, 5.156], [7.15, 3.217, 0.768], [9.588, 7.496, 8.756], [6.814, 0.33, 0.253], [1.897, 8.006, 7.477], [4.65, 6.994, 3.226], [4.445, 3.892, 2.514], [0.301, 3.093, 8.97], [1.901, 6.878, 4.569], [8.899, 0.305, 4.994], [0.388, 6.907, 1.11], [6.182, 8.034, 0.913], [2.941, 0.429, 7.289], [4.686, 8.645, 8.586], [3.977, 0.901, 10.012], [2.333, 3.419, 7.046], [1.259, 3.733, 4.344], [10.022, 8.603, 3.371], [2.469, 4.731, 0.328], [3.984, 5.854, 8.252]], "Ta": [[8.363, 3.602, 5.261], [8.238, 5.72, 2.442]]}}, "run_times": ["a learned potential's quench at 7 K/ps in LAMMPS, 4 melts to a run, 4 runs (398 to 403 atoms): 4,111 to 5,719 s each on 4 vCPUs (AMD EPYC).", "a learned potential's quench of 6 small cells in LAMMPS (79 atoms): 276 s on 4 vCPUs (AMD EPYC).", "r²SCAN relaxation, 6 runs (78 to 81 atoms): 21 to 45 s each on 16 vCPUs (AMD EPYC).", "r²SCAN single point, 6 runs (78 to 81 atoms): 6 to 11 s each on 16 vCPUs (AMD EPYC, Intel Xeon).", "HSE06 single point, 6 runs (78 to 81 atoms): 13 to 24 s each on 16 vCPUs (AMD EPYC)."]}